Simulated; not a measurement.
{"formula": "LaNiPdGe2", "space_group": "P4/nmm", "property": "Bader charges", "method": {"name": "r²SCAN, with Bader's analysis of the density", "program": "our DFT code", "known_error": "In our tests on over 100 crystals, our DFT code's and VASP's mean charges of an element differed by 0.01 e in the median, and by about 0.3 e at most, in perchlorates, where our DFT code's match a calculation with all the electrons."}, "notes": ["Sites are numbered by element in the order of the structure's list, and are given only where an element's atoms differ by 0.05 e or more.", "A Bader charge is not an oxidation state: in a salt it's usually smaller, and in an alloy it also counts how the atoms share the space.", "Our own script averages the atoms' charges, and gives any maximum of the density on a bond between two like atoms of a non-metal or metalloid to those atoms.", "Electrons between the atoms, as in an electride, count as an atom's unless the density has a maximum there."], "values": {"mean_charges_e": {"La": 1.56, "Ni": -0.48, "Pd": -0.57, "Ge": -0.25}, "charges_of_unlike_sites_e": {"Ge1": -0.29, "Ge2": -0.21}, "mean_basin_volumes_Å3": {"La": 20.8, "Ni": 14.8, "Pd": 19.2, "Ge": 17.9}}, "structure": {"origin_choice": 2, "cell": {"a": 4.281, "c": 9.868}, "sites": [["La", "2c", 0.25, 0.25, 0.2596], ["Ni", "2c", 0.25, 0.25, 0.6151], ["Pd", "2a", 0.75, 0.25, 0], ["Ge", "2b", 0.75, 0.25, 0.5], ["Ge", "2c", 0.25, 0.25, 0.8574]], "relaxed_in": "r²SCAN", "starting_structure": "a guess, made by putting other elements into another crystal's structure, and relaxing or resizing it with learned potentials"}, "ground_state": {"method": "r²SCAN", "program": "our DFT code", "energy_above_hull_meV_per_atom": 0, "magnetic_order": "none"}, "run_times": {"this_property": ["Our DFT code, r²SCAN single point with Bader charges (10 atoms, 486 k-points): 39 s on 4 vCPUs (AMD EPYC)."]}}